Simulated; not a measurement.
{"series": "On the (10-14) face of a dichloride of the CdCl₂ type, a metal atom takes 1 DME", "what_changes": "the compound", "about": "These values are gathered from the members' own records, and the series may have further members that aren't given here. A pair of members is compared in the methods that have both. The methods disagree on it if two put it in opposite orders, each by more than any stated margin, and it's otherwise too close to tell if one is within that margin. Signs are counted likewise. A percentage is null where the mean size is within the margin. Agreement between methods doesn't show that they're right.", "quantities": [{"quantity": "the energy to take up the last ligand, in eV", "methods_and_checks": ["A model of a step in thermal atomic layer etching. Materials and reagents are varied systematically, so this pair needn't be a known or workable etch. Each value is the energy of its equation's right side less the left, so a large positive one is a very unfavourable step. What isn't in square brackets is a gas. Each gas is the one written molecule, though some would condense or form dimers, as those of Al and Ga do strongly. Plane-wave PAW DFT, with no zero-point terms. Learned potentials proposed the structures, r²SCAN+rVV10 converged them, and any other method is a single point on those. RPBE has no dispersion term, so can put a state that dispersion binds, as it does a large adsorbed molecule, far too high. This sort of step hasn't been checked against measurements on surfaces. With two or more ligands on the atom, one search alone can miss a far lower form. "], "members": [{"member": "CoCl₂", "note": "[surface] + DME → [Co with 1 DME]. DME is 1,2-dimethoxyethane. HSE06-D3(BJ) is less sure here.", "r²SCAN+rVV10": -1.08, "HSE06-D3(BJ)": -0.95, "rev-vdW-DF2": -0.83, "RPBE": 0.27, "ωB97M-V": -1.21}, {"member": "MgCl₂", "note": "[surface] + DME → [Mg with 1 DME]. DME is 1,2-dimethoxyethane.", "r²SCAN+rVV10": -1.36, "HSE06-D3(BJ)": -1.28, "rev-vdW-DF2": -1.2, "RPBE": -0.22, "ωB97M-V": -1.45}, {"member": "NiCl₂", "note": "[surface] + DME → [Ni with 1 DME]. DME is 1,2-dimethoxyethane.", "r²SCAN+rVV10": -1.24, "HSE06-D3(BJ)": -1.03, "rev-vdW-DF2": -0.95, "RPBE": 0.32, "ωB97M-V": -1.37}], "agreement": {"margin": 0.03, "all methods but RPBE": {"on_each_member's_sign": {"agree": 3, "disagree": 0}, "on_each_pair's_order": {"agree": 3, "disagree": 0}}, "all methods": {"on_each_member's_sign": {"agree": 1, "disagree": 2}, "on_each_pair's_order": {"agree": 2, "disagree": 1}}, "HSE06-D3(BJ) against r²SCAN+rVV10": {"on_each_member's_sign": {"agree": 3, "disagree": 0}, "on_each_pair's_order": {"agree": 3, "disagree": 0}, "mean_difference": 0.14, "mean_absolute_difference_as_percent_of_the_mean_size": 11.4, "mean_absolute_difference_in_changes_between_members_as_percent_of_their_mean_size": 46.4}, "rev-vdW-DF2 against r²SCAN+rVV10": {"on_each_member's_sign": {"agree": 3, "disagree": 0}, "on_each_pair's_order": {"agree": 3, "disagree": 0}, "mean_difference": 0.233, "mean_absolute_difference_as_percent_of_the_mean_size": 19.0, "mean_absolute_difference_in_changes_between_members_as_percent_of_their_mean_size": 46.4}, "ωB97M-V against r²SCAN+rVV10": {"on_each_member's_sign": {"agree": 3, "disagree": 0}, "on_each_pair's_order": {"agree": 3, "disagree": 0}, "mean_difference": -0.117, "mean_absolute_difference_as_percent_of_the_mean_size": 9.5, "mean_absolute_difference_in_changes_between_members_as_percent_of_their_mean_size": 14.3}, "RPBE against r²SCAN+rVV10": {"on_each_member's_sign": {"agree": 1, "disagree": 2}, "on_each_pair's_order": {"agree": 2, "disagree": 1}, "mean_difference": 1.35, "mean_absolute_difference_as_percent_of_the_mean_size": 110.1, "mean_absolute_difference_in_changes_between_members_as_percent_of_their_mean_size": 150.0}}}, {"quantity": "the energy for the atom to leave with its ligands, in eV", "methods_and_checks": ["A model of a step in thermal atomic layer etching. Materials and reagents are varied systematically, so this pair needn't be a known or workable etch. Each value is the energy of its equation's right side less the left, so a large positive one is a very unfavourable step. What isn't in square brackets is a gas. Each gas is the one written molecule, though some would condense or form dimers, as those of Al and Ga do strongly. Plane-wave PAW DFT, with no zero-point terms. Learned potentials proposed the structures, r²SCAN+rVV10 converged them, and any other method is a single point on those. RPBE has no dispersion term, so can put a state that dispersion binds, as it does a large adsorbed molecule, far too high. This sort of step hasn't been checked against measurements on surfaces. With two or more ligands on the atom, one search alone can miss a far lower form. "], "members": [{"member": "CoCl₂", "note": "[Co with 1 DME] → [vacancy] + CoCl₂(DME). HSE06-D3(BJ) is less sure here.", "r²SCAN+rVV10": 2.41, "HSE06-D3(BJ)": 2.56, "rev-vdW-DF2": 1.74, "RPBE": -0.05, "ωB97M-V": 2.81}, {"member": "MgCl₂", "note": "[Mg with 1 DME] → [vacancy] + MgCl₂(DME).", "r²SCAN+rVV10": 2.84, "HSE06-D3(BJ)": 2.95, "rev-vdW-DF2": 2.58, "RPBE": 0.97, "ωB97M-V": 2.96}, {"member": "NiCl₂", "note": "[Ni with 1 DME] → [vacancy] + NiCl₂(DME).", "r²SCAN+rVV10": 3.19, "HSE06-D3(BJ)": 2.97, "rev-vdW-DF2": 2.81, "RPBE": 0.72, "ωB97M-V": 3.3}], "agreement": {"margin": 0.03, "all methods but RPBE": {"on_each_member's_sign": {"agree": 3, "disagree": 0}, "on_each_pair's_order": {"agree": 2, "disagree": 0, "too_close_to_tell": 1}}, "all methods": {"on_each_member's_sign": {"agree": 2, "disagree": 1}, "on_each_pair's_order": {"agree": 2, "disagree": 1}}, "HSE06-D3(BJ) against r²SCAN+rVV10": {"on_each_member's_sign": {"agree": 3, "disagree": 0}, "on_each_pair's_order": {"agree": 2, "disagree": 0, "too_close_to_tell": 1}, "mean_difference": 0.0133, "mean_absolute_difference_as_percent_of_the_mean_size": 5.7, "mean_absolute_difference_in_changes_between_members_as_percent_of_their_mean_size": 47.4}, "rev-vdW-DF2 against r²SCAN+rVV10": {"on_each_member's_sign": {"agree": 3, "disagree": 0}, "on_each_pair's_order": {"agree": 3, "disagree": 0}, "mean_difference": -0.437, "mean_absolute_difference_as_percent_of_the_mean_size": 15.5, "mean_absolute_difference_in_changes_between_members_as_percent_of_their_mean_size": 52.6}, "ωB97M-V against r²SCAN+rVV10": {"on_each_member's_sign": {"agree": 3, "disagree": 0}, "on_each_pair's_order": {"agree": 3, "disagree": 0}, "mean_difference": 0.21, "mean_absolute_difference_as_percent_of_the_mean_size": 7.5, "mean_absolute_difference_in_changes_between_members_as_percent_of_their_mean_size": 37.2}, "RPBE against r²SCAN+rVV10": {"on_each_member's_sign": {"agree": 2, "disagree": 1}, "on_each_pair's_order": {"agree": 2, "disagree": 1}, "mean_difference": -2.27, "mean_absolute_difference_as_percent_of_the_mean_size": 80.6, "mean_absolute_difference_in_changes_between_members_as_percent_of_their_mean_size": 76.9}}}, {"quantity": "the energy of the whole removal from this site, in eV", "methods_and_checks": ["A model of a step in thermal atomic layer etching. Materials and reagents are varied systematically, so this pair needn't be a known or workable etch. Each value is the energy of its equation's right side less the left, so a large positive one is a very unfavourable step. What isn't in square brackets is a gas. Each gas is the one written molecule, though some would condense or form dimers, as those of Al and Ga do strongly. Plane-wave PAW DFT, with no zero-point terms. Learned potentials proposed the structures, r²SCAN+rVV10 converged them, and any other method is a single point on those. RPBE has no dispersion term, so can put a state that dispersion binds, as it does a large adsorbed molecule, far too high. This sort of step hasn't been checked against measurements on surfaces. With two or more ligands on the atom, one search alone can miss a far lower form. "], "members": [{"member": "CoCl₂", "note": "[surface] + DME → [vacancy] + CoCl₂(DME). HSE06-D3(BJ) is less sure here.", "r²SCAN+rVV10": 1.33, "HSE06-D3(BJ)": 1.61, "rev-vdW-DF2": 0.91, "RPBE": 0.22, "ωB97M-V": 1.6}, {"member": "MgCl₂", "note": "[surface] + DME → [vacancy] + MgCl₂(DME).", "r²SCAN+rVV10": 1.48, "HSE06-D3(BJ)": 1.67, "rev-vdW-DF2": 1.38, "RPBE": 0.76, "ωB97M-V": 1.51}, {"member": "NiCl₂", "note": "[surface] + DME → [vacancy] + NiCl₂(DME).", "r²SCAN+rVV10": 1.95, "HSE06-D3(BJ)": 1.94, "rev-vdW-DF2": 1.86, "RPBE": 1.04, "ωB97M-V": 1.94}], "agreement": {"margin": 0.03, "all methods but RPBE": {"on_each_member's_sign": {"agree": 3, "disagree": 0}, "on_each_pair's_order": {"agree": 2, "disagree": 1}}, "all methods": {"on_each_member's_sign": {"agree": 3, "disagree": 0}, "on_each_pair's_order": {"agree": 2, "disagree": 1}}, "HSE06-D3(BJ) against r²SCAN+rVV10": {"on_each_member's_sign": {"agree": 3, "disagree": 0}, "on_each_pair's_order": {"agree": 3, "disagree": 0}, "mean_difference": 0.153, "mean_absolute_difference_as_percent_of_the_mean_size": 10.1, "mean_absolute_difference_in_changes_between_members_as_percent_of_their_mean_size": 46.8}, "rev-vdW-DF2 against r²SCAN+rVV10": {"on_each_member's_sign": {"agree": 3, "disagree": 0}, "on_each_pair's_order": {"agree": 3, "disagree": 0}, "mean_difference": -0.203, "mean_absolute_difference_as_percent_of_the_mean_size": 12.8, "mean_absolute_difference_in_changes_between_members_as_percent_of_their_mean_size": 53.2}, "ωB97M-V against r²SCAN+rVV10": {"on_each_member's_sign": {"agree": 3, "disagree": 0}, "on_each_pair's_order": {"agree": 2, "disagree": 1}, "mean_difference": 0.0967, "mean_absolute_difference_as_percent_of_the_mean_size": 6.5, "mean_absolute_difference_in_changes_between_members_as_percent_of_their_mean_size": 45.2}, "RPBE against r²SCAN+rVV10": {"on_each_member's_sign": {"agree": 3, "disagree": 0}, "on_each_pair's_order": {"agree": 3, "disagree": 0}, "mean_difference": -0.913, "mean_absolute_difference_as_percent_of_the_mean_size": 57.6, "mean_absolute_difference_in_changes_between_members_as_percent_of_their_mean_size": 62.9}}}, {"quantity": "the energy of the whole removal from the bulk crystal, in eV", "methods_and_checks": ["A model of a step in thermal atomic layer etching. Materials and reagents are varied systematically, so this pair needn't be a known or workable etch. Each value is the energy of its equation's right side less the left, so a large positive one is a very unfavourable step. What isn't in square brackets is a gas. Each gas is the one written molecule, though some would condense or form dimers, as those of Al and Ga do strongly. Plane-wave PAW DFT, with no zero-point terms. Learned potentials proposed the structures, r²SCAN+rVV10 converged them, and any other method is a single point on those. RPBE has no dispersion term, so can put a state that dispersion binds, as it does a large adsorbed molecule, far too high. This sort of step hasn't been checked against measurements on surfaces. With two or more ligands on the atom, one search alone can miss a far lower form. "], "members": [{"member": "CoCl₂", "note": "[Co's share of the crystal] + DME → CoCl₂(DME).", "r²SCAN+rVV10": 0.78, "HSE06-D3(BJ)": 0.94, "rev-vdW-DF2": 0.68, "RPBE": 0.11, "ωB97M-V": 0.87}, {"member": "MgCl₂", "note": "[Mg's share of the crystal] + DME → MgCl₂(DME).", "r²SCAN+rVV10": 0.8, "HSE06-D3(BJ)": 0.98, "rev-vdW-DF2": 0.73, "RPBE": 0.3, "ωB97M-V": 0.82}, {"member": "NiCl₂", "note": "[Ni's share of the crystal] + DME → NiCl₂(DME).", "r²SCAN+rVV10": 1.14, "HSE06-D3(BJ)": 1.2, "rev-vdW-DF2": 1.14, "RPBE": 0.54, "ωB97M-V": 1.09}], "agreement": {"margin": 0.03, "all methods but RPBE": {"on_each_member's_sign": {"agree": 3, "disagree": 0}, "on_each_pair's_order": {"agree": 2, "disagree": 1}}, "all methods": {"on_each_member's_sign": {"agree": 3, "disagree": 0}, "on_each_pair's_order": {"agree": 2, "disagree": 1}}, "HSE06-D3(BJ) against r²SCAN+rVV10": {"on_each_member's_sign": {"agree": 3, "disagree": 0}, "on_each_pair's_order": {"agree": 2, "disagree": 0, "too_close_to_tell": 1}, "mean_difference": 0.133, "mean_absolute_difference_as_percent_of_the_mean_size": 14.7, "mean_absolute_difference_in_changes_between_members_as_percent_of_their_mean_size": 33.3}, "rev-vdW-DF2 against r²SCAN+rVV10": {"on_each_member's_sign": {"agree": 3, "disagree": 0}, "on_each_pair's_order": {"agree": 2, "disagree": 0, "too_close_to_tell": 1}, "mean_difference": -0.0567, "mean_absolute_difference_as_percent_of_the_mean_size": 6.3, "mean_absolute_difference_in_changes_between_members_as_percent_of_their_mean_size": 27.8}, "ωB97M-V against r²SCAN+rVV10": {"on_each_member's_sign": {"agree": 3, "disagree": 0}, "on_each_pair's_order": {"agree": 2, "disagree": 0, "too_close_to_tell": 1}, "mean_difference": 0.02, "mean_absolute_difference_as_percent_of_the_mean_size": 5.9, "mean_absolute_difference_in_changes_between_members_as_percent_of_their_mean_size": 38.9}, "RPBE against r²SCAN+rVV10": {"on_each_member's_sign": {"agree": 3, "disagree": 0}, "on_each_pair's_order": {"agree": 2, "disagree": 0, "too_close_to_tell": 1}, "mean_difference": -0.59, "mean_absolute_difference_as_percent_of_the_mean_size": 65.1, "mean_absolute_difference_in_changes_between_members_as_percent_of_their_mean_size": 47.2}}}]}